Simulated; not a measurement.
{"reaction": "Rh(CH2CHCH2)(CO)2 + Ga(CH3)3 → Rh(CH3)(CO)2 + Ga(CH2CHCH2)(CH3)2", "what": "Exchange of ligands in the gas: CH2CHCH2 on Rh changes places with CH3 on the Ga of Ga(CH3)3.", "abbreviations": {"CH2CHCH2": "allyl"}, "about": "One reaction of two uncharged molecules in the gas. The first is a precursor for atomic layer or chemical vapour deposition, a fragment of one or the product of its earlier exchanges, and the other a co-reactant, etchant, by-product or radical that it may meet. Such reactions run where doses overlap, and are only analogues of those on a surface. The reaction was listed by rule, so the same pair may react faster in another way, and its molecules may never have been made. Each is taken as a monomer, though some, such as BH3 and many of Al's, dimerise. Formulas show which atoms are joined, and no multiple bonds.", "method": {"program": "PySCF 2.15.1, in Gaussian basis sets with density fitting. Elements beyond Kr have scalar-relativistic core potentials, and lighter ones no relativity.", "search": "The learned potential OrbMol-v2 searched each molecule's shapes, conformers and spins. It sought the path from random guesses with the bonds half made, and by drawing the free molecules together, and followed each saddle down on both sides. Isomers of one complex are taken to interconvert freely.", "structures": "The lowest few forms of each molecule and the lowest path's saddles were relaxed in ωB97X-D3(BJ), in def2-TZVP with def2-SVP on C and H. So were that path's intermediates, and the reactants' complex and the deepest one where the potential binds them by over 34 kJ/mol, in one whole spin. That functional also gave the harmonic vibrations (by finite differences), the dipoles, the Mayer bond orders and the Hirshfeld charges, whose free atoms are spherical, spin-restricted Hartree–Fock ones.", "energies": "Single points on those structures in def2-TZVPD, with no counterpoise correction. ωB97M-V is the main method, and each molecule has the spin that is lowest in it. Open shells are unrestricted, and so is a singlet saddle, pair's complex or molecule with a partly filled d shell, where ωB97X-D3(BJ) finds that lower. Those states were tested for stability only in that functional, from which the others start. The d⁰ molecules of Cr, Ru and Os were tested too, unless a doubt says otherwise, but are taken as open shells only where all four functionals prefer that by 8 kJ/mol or more, since exact exchange favours it. Other singlet molecules are restricted and untested. r²SCAN has no exact exchange, and usually puts barriers too low. Spin–orbit coupling is left out, but for the levels of free O, OH and halogen atoms, which are from separate first-order PBE0 runs in our DFT code.", "CCSD(T)": "On restricted Hartree–Fock orbitals with a frozen core, in def2-TZVPP, plus MP2's change on going to def2-QZVPP. It isn't extrapolated to a complete basis. Transition metals' outer s and p shells, and the d shells of Ga to Br and In to I, are correlated in these valence bases with no counterpoise correction, which overbinds their saddles and complexes (by up to 26 kJ/mol, or 39%, in a few tests in MP2).", "thermal_terms": "Ideal gases at 1 bar, of rigid rotors with unscaled harmonic vibrations, each in one conformer. The entropy of modes under about 100 cm⁻¹ is damped by Grimme's formula. All the methods share these terms.", "rates": "Transition-state theory from the free reactants over each saddle, with Eckart's tunnelling. That is in series with their meeting, as hard spheres 5 Å across, and with the products' parting, by detailed balance with such a meeting (or for a single product, with its falling apart at kT/h). They're forward rates, in the limit of high pressure, with any complex in a steady state. An error of 10 kJ/mol changes one eightfold at 300 °C. The shared entropies' error can be tenfold too, and isn't in the spread."}, "known_errors": ["Against measurements on small molecules, ωB97M-V missed three of our five marks. Its reaction enthalpies are off by 7 kJ/mol on average (8%) in 27 cases with no transition metal, which passed, and by 20 (24%) in 14 with one, which missed. Its 16 rates of abstraction are off threefold on average, which passed. Its 12 other rates are off twentyfold, and their changes between like cases by 106%, which missed. The worst are its only two of transition metals: Ti(NMe2)4 with NH3 is ten million times too slow, for no known reason, and Fe(CO)4 with H2, which changes spin, 20,000 times too fast. Its 20 activation energies are off by 7 kJ/mol (42%), which missed. In that order CCSD(T), which lacks that Ti case, is off by 6%, 16%, elevenfold, eightfold and 21%. Four more cases have no calculated rate. Nearly all the rates are of silanes and germanes, and none is of Mo, W, Ru, Rh or Ir, nor of an exchange between centres, a silylation, an addition to an oxo or a transfer of O.", "In 47 random cases with a rate, most of them small, a separate search from other random starts gave one over ten times higher in 1 (2%), by 300,000 times, and over ten times lower in 2.", "DFT refines only the potential's lowest saddle for a stage, unless that fails. "], "molecules": {"Rh(CH2CHCH2)(CO)2": {"spin": "singlet", "reacting_bonds": ["Rh–C 2.17 Å, order 0.55; summed over that group's 3 donor atoms, 1.51"], "charges_e": ["Rh +0.16"], "dipole_D": 2.03, "symmetry_number": 1}, "Ga(CH3)3": {"spin": "singlet", "reacting_bonds": ["Ga–C 1.97 Å, order 1.03"], "charges_e": ["Ga +0.52"], "dipole_D": 0.0, "symmetry_number": 6}, "Rh(CH3)(CO)2": {"spin": "singlet", "reacting_bonds": ["Rh–C 2.04 Å, order 0.86"], "charges_e": ["Rh +0.23"], "dipole_D": 1.85, "symmetry_number": 1}, "Ga(CH2CHCH2)(CH3)2": {"spin": "singlet", "reacting_bonds": ["Ga–C 1.99 Å, order 0.92; summed over that group's 3 donor atoms, 1.19"], "charges_e": ["Ga +0.48"], "dipole_D": 0.37, "symmetry_number": 1}}, "reaction_enthalpy_at_298_K_kJ_mol": {"ωB97M-V": 160.5, "PW6B95-D3(BJ)": 161.1, "PBE0-D3(BJ)": 160.1, "r²SCAN-D4": 161.1, "CCSD(T)": 168.3, "range": "8.2 kJ/mol, 5% of their mean size", "signs": "agree"}, "of_which_zero_point_kJ_mol": -3.3, "reaction_entropy_at_298_K_J_mol_K": 35.9, "ωB97M-V_reaction_free_energy_at_1_bar_kJ_mol": {"100 °C": 147.3, "200 °C": 143.9, "300 °C": 140.6, "400 °C": 137.3}, "paths": [{"whole_spin": "singlet", "tries": 64, "path": "The lowest found. A lower one may exist.", "stages": [{"no_barrier": "On the potential the free products can fall together into the reactants' complex with no barrier. ωB97X-D3(BJ) single points at 18 places on that approach, from +4 to -166 kJ/mol over those molecules in their lowest spins, show none over 4 kJ/mol, though one between two of them wouldn't show, and that functional and basis tend to bind more than ωB97M-V does."}], "lowest_complexes_found": [{"what": "the reactants' complex", "enthalpy_over_the_free_reactants_at_298_K_kJ_mol": {"ωB97M-V": -47.0, "PW6B95-D3(BJ)": -45.4, "PBE0-D3(BJ)": -43.6, "r²SCAN-D4": -49.5, "range": "5.9 kJ/mol, 13% of their mean size", "signs": "agree"}, "entropy_at_298_K_J_mol_K": -185.6, "parting": ["Rh–C 2.16 Å, order 0.60; summed over that group's 3 donor atoms, 1.65", "Ga–C 1.99 Å, order 1.03"], "forming": ["Rh–C 3.57 Å, order 0.00", "Ga–C 3.43 Å, order 0.00"], "other_bonds_between_the_two": ["Rh–Ga 2.73 Å, order 0.17"], "charge_on_the_first_reactants_atoms_e": 0.25}]}], "rates": {"no_saddle": "The methods enter only by the reaction's free energy, so their agreement says nothing of the rate's error.", "°C": [100, 200, 300, 400], "log10_rate_constant_cm3_per_molecule_and_s": {"ωB97M-V": [-30.2, -25.4, -22.3, -20.1], "PW6B95-D3(BJ)": [-30.3, -25.5, -22.4, -20.2], "PBE0-D3(BJ)": [-30.2, -25.4, -22.3, -20.1], "r²SCAN-D4": [-30.3, -25.5, -22.4, -20.2], "CCSD(T)": [-31.3, -26.3, -23.0, -20.7], "range": [1.1, 0.9, 0.7, 0.6]}, "ωB97M-V_log10_chance_per_collision": [-20.6, -15.9, -12.8, -10.7], "ωB97M-V_limited_at_300_°C_by": "the products' parting, so this is only a ceiling, and the need to line up can make the real rate far lower"}, "run_times": ["search over shapes, conformers and spins, with the learned potential OrbMol-v2, 4 runs (9 to 17 atoms): 19 to 74 s each on 4 vCPUs (AMD EPYC, Intel Xeon).", "ωB97X-D3(BJ) relaxations and vibrations, and single points in four functionals, in PySCF, 3 runs (9 to 17 atoms): 251 to 844 s each on 8 vCPUs (AMD EPYC, Intel Xeon).", "ωB97X-D3(BJ) relaxations and vibrations, and single points in four functionals, in PySCF (13 atoms): 341 s on 4 vCPUs (Intel Xeon).", "search for a reaction's path, with the learned potential OrbMol-v2 (26 atoms): 727 s on 16 vCPUs (Intel Xeon).", "ωB97X-D3(BJ) single points along a path, in PySCF (26 atoms): 1,605 s on 16 vCPUs (AMD EPYC).", "ωB97X-D3(BJ) relaxation of a complex, its vibrations, and single points in four functionals, in PySCF (26 atoms): 4,892 s on 16 vCPUs (AMD EPYC).", "CCSD(T) in a triple-zeta basis, and MP2 in that and a quadruple-zeta one, in PySCF, 3 runs (9 to 17 atoms): 1,236 to 2,794 s each on 16 vCPUs (AMD EPYC).", "CCSD(T) in a triple-zeta basis, and MP2 in that and a quadruple-zeta one, in PySCF (13 atoms): 567 s on 8 vCPUs (Intel Xeon)."]}